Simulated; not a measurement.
{"property": "nucleation of a metal on a surface: a small cluster, flat against heaped", "metal": "Pd", "atoms": 3, "substrate": "bare TaC(100)", "series": ["Pd clusters on bare TaC(100), by the number of atoms", "Clusters of 3 atoms on bare TaC(100), by the metal", "Clusters of 3 Pd atoms, by the substrate"], "slab": "The slab was cut from the bulk crystal, with 4 atomic layers. The lowest 2 are held at the bulk's places. Its cell has 104 atoms. ", "method": "Plane-wave PAW DFT, with a dipole correction, a 3×3 k-mesh and 0.15 eV of Gaussian smearing, from which the energies are extrapolated to none. r²SCAN+rVV10 (cutoff 450 eV) chose the structures. RPBE (420 eV) and PBEsol (420 eV) relaxed those again wherever they give a value, with no wider search. All are on r²SCAN+rVV10's lattice. In the DFT code each final energy had a search for lower electronic states with collinear spins, which doesn't try every magnetic order. There is no spin–orbit, zero-point or thermal term, and no vibrations were calculated. The free atom is in each method's lowest state, which needn't be the real atom's.", "search": "The learned potentials PET-MAD-S v1.6.0 and PET-OMat-S v1.0.0 (with D3) and a third one relaxed 370 random, grown and altered starts, and any that split or came within 4.3 Å of its periodic image was dropped. r²SCAN+rVV10 at 450 eV on a 2×2 k-mesh shifted off Γ began to relax 12 of their low structures, and went on with 6, of which 3 had the full settings. A potential also chose some of the relaxations' steps, but every structure here ends on DFT's own forces (at most 0.06 eV/Å, or 0.08 in the other relaxed methods).", "definitions": "A cluster is heaped if an atom sits on top of others, or stands over 1.2 Å above one and clearly further from the slab, so an upright one counts. Any other is called flat, and can be tilted, puckered or even three-dimensional. Either may be a saddle. One under which a bond of the slab has parted counts apart, as reacted. Reactions, alloying and defects weren't searched for. But for their difference, the energies are of the lower of flat and heaped, and a positive binding is a gain.", "known_errors": "This method missed our own marks against measurements. In r²SCAN+rVV10, dimers' binding on metals had a median error of 47% (0.09 eV; always guessing the measured median gives 34%), too strong in 6 of 14, with the right sign in 10 of 11 changes over 0.1 eV. Lone atoms' binding, nearly all on metals, had a median error of 26% (0.53 eV; always guessing the measured median gives 15%), too strong in 21 of 26, with the right sign in 48 of 62 changes over 0.1 eV. Whether the flat cluster of six is the lower gave the observed wetting in 50 of 59 pairs, and wrongly said 'wets' in 9 and 'does not wet' in 0, while guessing that metals alone are wetted gets 50. No nitride, silica or passivated face was among these. A search of twice the effort from another seed, on 25 random pairs of this sort, ended over 0.1 eV lower for 8 of 129 structures and as much higher for 1 (by at most 1.2 eV, or 11% of that one's binding against free atoms). It found 6 forms that the first hadn't, and missed 3. With a denser mesh (and a metal one layer thicker) or a wider sheet, the binding per atom of 12 clusters of four against free atoms moved by at most 0.09 eV (2%). Heaped less flat moved by at most 0.11 eV (10% of its mean size), but for one case whose new search missed the lowest heap, by 2.0 eV.", "doubts": ["Bulk Pd is magnetic in r²SCAN+rVV10 and RPBE, which the real metal isn't."], "energies_eV": {"binding per atom, against lone adatoms": {"r²SCAN+rVV10": 0.39, "RPBE": 0.27, "PBEsol": 0.4}, "binding of the last atom, against a lone adatom": {"r²SCAN+rVV10": 0.57, "RPBE": 0.39, "PBEsol": 0.57}, "energy per atom over the bulk metal": {"r²SCAN+rVV10": 0.43, "RPBE": 0.19, "PBEsol": 0.33}, "binding per atom, against free atoms": {"r²SCAN+rVV10": 4.01, "RPBE": 2.9, "PBEsol": 4.11}}, "agreement_on_the_sign": {"binding per atom, against lone adatoms": "all 3 methods agree"}, "forms_not_found": {"heaped": "Of the heaped structures that r²SCAN+rVV10 followed, 3 became flat."}, "structures_in_r²SCAN+rVV10": {"surface_cell_ang": [[11.35, 0.0], [0.0, 11.35]], "flat": {"shape": "planar", "raised_atoms": 0, "distances_between_neighbours_ang": [2.71, 2.71], "each_atom's_nearest_in_the_slab_ang": ["C 2.00", "C 1.99", "C 2.00"], "heights_over_the_clean_slab's_highest_atom_but_H_ang": [1.85, 1.85, 1.85], "largest_move_of_a_slab_atom_but_H_ang": 0.15, "bader_charge_e": -0.87, "atoms'_Hirshfeld_moments_muB": [0.0, 0.0, 0.0], "moment_of_the_cell_muB": 0.0, "work_function_eV": 3.86, "binding_within_the_cluster_lifted_off_and_frozen_eV": 2.93, "binding_of_that_frozen_cluster_to_the_slab_eV": 9.1, "distance_to_its_periodic_image_ang": 7.5, "atoms_from_its_middle_ang": ["Pd -0.19 -2.08 0.00", "Pd 1.20 0.25 0.00", "Pd -1.01 1.83 0.00"], "nearest_slab_atoms_ang": ["C 1.42 0.27 -1.98", "C -1.27 2.04 -1.97", "C -0.40 -2.38 -1.97", "Ta -0.88 -0.18 -1.90", "Ta 1.89 -1.95 -1.96", "Ta 1.00 2.52 -1.97", "Ta 3.60 0.71 -2.02", "Ta -3.48 1.59 -2.02", "Ta -1.70 4.22 -2.02", "Ta 0.06 -4.56 -2.02", "Ta -2.59 -2.82 -2.02"]}}, "lone_adatom": {"binding_against_the_free_atom_eV": {"r²SCAN+rVV10": 3.62, "RPBE": 2.64, "PBEsol": 3.71}, "in_r²SCAN+rVV10": {"each_atom's_nearest_in_the_slab_ang": ["C 1.99"], "heights_over_the_clean_slab's_highest_atom_but_H_ang": [1.84], "largest_move_of_a_slab_atom_but_H_ang": 0.12, "bader_charge_e": -0.31, "atoms'_Hirshfeld_moments_muB": [0.0], "moment_of_the_cell_muB": 0.0, "work_function_eV": 3.56}}, "free_atom's_unpaired_electrons": {"r²SCAN+rVV10": 0.0, "RPBE": 0.0, "PBEsol": 0.0}, "bulk_metal_cohesive_energy_eV": {"r²SCAN+rVV10": 4.44, "RPBE": 3.09, "PBEsol": 4.44}, "clean_slab_in_r²SCAN+rVV10": {"work_function_eV": 3.57}, "other_runs": "Those of the lone adatom, the clean slab and the other references are in this pair's record of two atoms, and each smaller cluster's in its own.", "run_times": ["relaxations with a learned potential, and not DFT, 3 runs (107 atoms): 1 to 13 s each on one shared H100.", "search for a cluster's structures on the learned potential PET-MAD-S v1.6.0 (107 atoms): 351 s on 8 vCPUs (Intel Xeon).", "search for a cluster's structures on the learned potential PET-OMat-S v1.0.0 (107 atoms): 363 s on 8 vCPUs (AMD EPYC).", "r²SCAN+rVV10 points of a first look at a cluster, in the DFT code, 3 runs (107 atoms): 12 s each on one H100.", "r²SCAN+rVV10 points of a first look at a cluster (first steps chosen on PET-MAD-S v1.6.0, corrected to them), in the DFT code, 4 runs (107 atoms): 20 to 21 s each on one H100.", "r²SCAN+rVV10 points of a first look at a cluster (first steps chosen on PET-OMat-S v1.0.0, corrected to them), in the DFT code, 5 runs (107 atoms): 18 to 22 s each on one H100.", "r²SCAN+rVV10 points that relax a cluster (first steps chosen on PET-MAD-S v1.6.0, corrected to them), in the DFT code, 2 runs (107 atoms): 25 to 40 s each on one H100.", "r²SCAN+rVV10 points that relax a cluster (first steps chosen on PET-OMat-S v1.0.0, corrected to them), in the DFT code, 2 runs (107 atoms): 39 to 52 s each on one H100.", "r²SCAN+rVV10 points that relax a cluster, with the search for lower states (first steps chosen on PET-MAD-S v1.6.0, corrected to them), in the DFT code, 3 runs (107 atoms): 64 to 140 s each on one H100.", "RPBE points that relax a cluster, with the search for lower states (first steps chosen on PET-MAD-S v1.6.0, corrected to them), in the DFT code (107 atoms): 47 s on one H100.", "PBEsol points that relax a cluster, with the search for lower states (first steps chosen on PET-MAD-S v1.6.0, corrected to them), in the DFT code (107 atoms): 38 s on one H100.", "r²SCAN+rVV10 single points of a cluster lifted off its slab, with the search for lower states, in the DFT code (3 atoms): 11 s on one H100."]}